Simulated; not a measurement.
{"series": "Sb clusters on Si(111), with one CH₃ on each top Si atom", "what_changes": "the number of atoms", "about": "These values are gathered from the members' own records, and the series may have further members that aren't given here. A pair of members is compared in the methods that have both. The methods disagree on it if two put it in opposite orders, each by more than any stated margin, and it's otherwise too close to tell if one is within that margin. Signs are counted likewise. A percentage is null where the mean size is within the margin. Agreement between methods doesn't show that they're right.", "quantities": [{"quantity": "heaped less flat, for the whole cluster (positive if flat is lower), in eV", "methods_and_checks": ["Slab DFT in our DFT code, on the lowest flat and heaped clusters that a search with learned potentials and DFT found. Each semilocal method relaxed those, and any hybrid's or VASP's values are single points. A positive binding is a gain. One that breaks or much stretches a bond of the slab counts as reacted, and is used only where no other was found, or where most clusters react. A cluster is heaped if an atom sits on top of others, or stands over 1.2 Å above one and clearly further from the slab, so an upright one counts. Any other is called flat, and can be tilted, puckered or even three-dimensional. Either may be a saddle. This method missed our own marks against measurements. In r²SCAN+rVV10, dimers' binding on metals had a median error of 47% (0.09 eV; always guessing the measured median gives 34%), too strong in 6 of 14, with the right sign in 10 of 11 changes over 0.1 eV. Lone atoms' binding, nearly all on metals, had a median error of 26% (0.53 eV; always guessing the measured median gives 15%), too strong in 21 of 26, with the right sign in 48 of 62 changes over 0.1 eV. Whether the flat cluster of six is the lower gave the observed wetting in 50 of 59 pairs, and wrongly said 'wets' in 9 and 'does not wet' in 0, while guessing that metals alone are wetted gets 50. No nitride, silica or passivated face was among these. The search can miss a form's lowest cluster, and the slab, its mesh or a sheet's cell can be too small. A search of twice the effort from another seed, on 25 random pairs whose surface mostly stays intact, ended over 0.1 eV lower for 8 of 129 structures and as much higher for 1 (by at most 1.2 eV, or 11% of that one's binding against free atoms). It found 6 forms that the first hadn't, and missed 3. With a denser mesh (and a metal one layer thicker) or a wider sheet, the binding per atom of 12 clusters of four against free atoms moved by at most 0.09 eV (2%). Heaped less flat moved by at most 0.11 eV (10% of its mean size), but for one case whose new search missed the lowest heap, by 2.0 eV."], "members": [{"member": "2 atoms", "note": "A cluster on top may be only metastable, and bindings can't be compared between metals here. Its own record lists doubts.", "r²SCAN+rVV10": 0.07, "PBEsol": 0.02, "rev-vdW-DF2": 0.07, "HSE06+D3(BJ)": 0.1}, {"member": "3 atoms", "note": "A cluster on top may be only metastable, and bindings can't be compared between metals here. Its own record lists doubts.", "r²SCAN+rVV10": 0.09, "PBEsol": 0.03, "rev-vdW-DF2": 0.08}, {"member": "4 atoms", "note": "A cluster on top may be only metastable, and bindings can't be compared between metals here. Its own record lists doubts.", "r²SCAN+rVV10": -1.69, "PBEsol": -1.96, "rev-vdW-DF2": -1.76, "HSE06+D3(BJ)": -1.71}, {"member": "5 atoms", "note": "A cluster on top may be only metastable, and bindings can't be compared between metals here. Its own record lists doubts.", "r²SCAN+rVV10": -0.82, "PBEsol": -0.84, "rev-vdW-DF2": -0.67}, {"member": "6 atoms", "note": "A cluster on top may be only metastable, and bindings can't be compared between metals here. Its own record lists doubts.", "r²SCAN+rVV10": -1.95, "PBEsol": -2.3, "rev-vdW-DF2": -1.94, "HSE06+D3(BJ)": -2.09}], "agreement": {"margin": 0.05, "all methods": {"on_each_member's_sign": {"agree": 3, "disagree": 0, "too_close_to_tell": 2}, "on_each_pair's_order": {"agree": 9, "disagree": 0, "too_close_to_tell": 1}}, "PBEsol against r²SCAN+rVV10": {"on_each_member's_sign": {"agree": 3, "disagree": 0, "too_close_to_tell": 2}, "on_each_pair's_order": {"agree": 9, "disagree": 0, "too_close_to_tell": 1}, "mean_difference": -0.15, "mean_absolute_difference_as_percent_of_the_mean_size": 16.2, "mean_absolute_difference_in_changes_between_members_as_percent_of_their_mean_size": 15.1}, "rev-vdW-DF2 against r²SCAN+rVV10": {"on_each_member's_sign": {"agree": 5, "disagree": 0}, "on_each_pair's_order": {"agree": 9, "disagree": 0, "too_close_to_tell": 1}, "mean_difference": 0.016, "mean_absolute_difference_as_percent_of_the_mean_size": 5.2, "mean_absolute_difference_in_changes_between_members_as_percent_of_their_mean_size": 7.9}, "HSE06+D3(BJ) against r²SCAN+rVV10": {"on_each_member's_sign": {"agree": 3, "disagree": 0}, "on_each_pair's_order": {"agree": 3, "disagree": 0}, "mean_difference": -0.0433, "mean_absolute_difference_as_percent_of_the_mean_size": 5.1, "mean_absolute_difference_in_changes_between_members_as_percent_of_their_mean_size": 8.4}}}, {"quantity": "binding of the last atom, against a lone adatom, in eV", "methods_and_checks": ["Slab DFT in our DFT code, on the lowest flat and heaped clusters that a search with learned potentials and DFT found. Each semilocal method relaxed those, and any hybrid's or VASP's values are single points. A positive binding is a gain. One that breaks or much stretches a bond of the slab counts as reacted, and is used only where no other was found, or where most clusters react. A cluster is heaped if an atom sits on top of others, or stands over 1.2 Å above one and clearly further from the slab, so an upright one counts. Any other is called flat, and can be tilted, puckered or even three-dimensional. Either may be a saddle. This method missed our own marks against measurements. In r²SCAN+rVV10, dimers' binding on metals had a median error of 47% (0.09 eV; always guessing the measured median gives 34%), too strong in 6 of 14, with the right sign in 10 of 11 changes over 0.1 eV. Lone atoms' binding, nearly all on metals, had a median error of 26% (0.53 eV; always guessing the measured median gives 15%), too strong in 21 of 26, with the right sign in 48 of 62 changes over 0.1 eV. Whether the flat cluster of six is the lower gave the observed wetting in 50 of 59 pairs, and wrongly said 'wets' in 9 and 'does not wet' in 0, while guessing that metals alone are wetted gets 50. No nitride, silica or passivated face was among these. The search can miss a form's lowest cluster, and the slab, its mesh or a sheet's cell can be too small. A search of twice the effort from another seed, on 25 random pairs whose surface mostly stays intact, ended over 0.1 eV lower for 8 of 129 structures and as much higher for 1 (by at most 1.2 eV, or 11% of that one's binding against free atoms). It found 6 forms that the first hadn't, and missed 3. With a denser mesh (and a metal one layer thicker) or a wider sheet, the binding per atom of 12 clusters of four against free atoms moved by at most 0.09 eV (2%). Heaped less flat moved by at most 0.11 eV (10% of its mean size), but for one case whose new search missed the lowest heap, by 2.0 eV."], "members": [{"member": "2 atoms", "note": "A cluster on top may be only metastable, and bindings can't be compared between metals here. Its own record lists doubts.", "r²SCAN+rVV10": 2.78, "PBEsol": 3.48, "rev-vdW-DF2": 3.25, "HSE06+D3(BJ)": 2.72}, {"member": "3 atoms", "note": "A cluster on top may be only metastable, and bindings can't be compared between metals here. Its own record lists doubts.", "r²SCAN+rVV10": 2.36, "PBEsol": 2.62, "rev-vdW-DF2": 2.32}, {"member": "4 atoms", "note": "A cluster on top may be only metastable, and bindings can't be compared between metals here. Its own record lists doubts.", "r²SCAN+rVV10": 3.75, "PBEsol": 4.3, "rev-vdW-DF2": 3.88}, {"member": "5 atoms", "note": "A cluster on top may be only metastable, and bindings can't be compared between metals here. Its own record lists doubts.", "r²SCAN+rVV10": 1.47, "PBEsol": 1.79, "rev-vdW-DF2": 1.59}, {"member": "6 atoms", "note": "A cluster on top may be only metastable, and bindings can't be compared between metals here. Its own record lists doubts.", "r²SCAN+rVV10": 2.68, "PBEsol": 3.17, "rev-vdW-DF2": 2.85}], "agreement": {"margin": 0.05, "all methods": {"on_each_member's_sign": {"agree": 5, "disagree": 0}, "on_each_pair's_order": {"agree": 10, "disagree": 0}}, "PBEsol against r²SCAN+rVV10": {"on_each_member's_sign": {"agree": 5, "disagree": 0}, "on_each_pair's_order": {"agree": 10, "disagree": 0}, "mean_difference": 0.464, "mean_absolute_difference_as_percent_of_the_mean_size": 17.8, "mean_absolute_difference_in_changes_between_members_as_percent_of_their_mean_size": 22.3}, "rev-vdW-DF2 against r²SCAN+rVV10": {"on_each_member's_sign": {"agree": 5, "disagree": 0}, "on_each_pair's_order": {"agree": 10, "disagree": 0}, "mean_difference": 0.17, "mean_absolute_difference_as_percent_of_the_mean_size": 7.1, "mean_absolute_difference_in_changes_between_members_as_percent_of_their_mean_size": 21.5}}}]}